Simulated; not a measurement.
{"property": "segregation of a dopant, solute or vacancy to a planar fault", "host": "Nb", "host_structure": "bcc", "fault": "coherent twin boundary on (1 1 2)", "guest": "interstitial C", "series": ["Interstitials at the coherent twin boundary on (1 1 2) in bcc Nb"], "definition": "A segregation energy is that of the cell with the guest at a site, less that with it at the reference, 7.4 Å from the fault's middle. A negative one means that the fault binds the guest. The crystal is mirrored across the boundary. As the clean fault relaxed, its two sides moved 0.5 Å sideways from the ideal structure's.", "method": "r²SCAN, with plane waves and PAW, in a fixed periodic cell of 156 sites, in which the faults lie 18 Å apart and the guest 9.3 Å from its images. The learned potential PET-MAD, which knows no charge, relaxed 18 starts, in the empty spheres near the fault and far from it. r²SCAN relaxed every atom from 5 starts, among them the potential's lowest forms, keeping each start's symmetry, with each grain's centre held sideways. The plane waves faded out smoothly about a cutoff of 390 eV, with Gaussian smearing of 0.2 eV, and energies are taken to zero width. It was relaxed on 4×4×1 k-points, and its energy is on 7×6×2 (generalised). The DFT code's search for lower electronic states ran on each final structure, on the coarser mesh, and included magnetic ones. PBEsol and RPBE repeated the main sites as single points on r²SCAN's structures, at 390 and 390 eV. The structures were scaled by 0.991 for PBEsol and 1.008 for RPBE, which brings the pure host to that functional's own volume. There is no spin–orbit coupling, and no vibration or temperature. Neighbours are listed out to 3.49 Å, or to 1.22 times the nearest one's distance if that is more.", "known_errors": "These segregation energies haven't been checked against measurements. Wider or longer cells, or denser k-meshes, moved the energies of ten substitutional solutes in nonmagnetic elemental metals by 0.005 eV (5%) on average, and at most by 0.02. Larger cells weren't tried in compounds. A search with three times the starts and no symmetry changed one of 13 cases drawn at random, none of them an interstitial, by over 0.01 eV. That was Ni in TiN, by 0.06, which can leave its site in several directions. A metal's expansion is an estimate, corrected by the finer mesh's stress and a guessed stiffness, and can differ by 0.05 Å from its relaxed structure's.", "doubts": ["This cell is narrow for an interstitial's strain in a bcc metal, and no wider one was tried."], "segregation_energy_on_the_lowest_site_found_in_the_fault's_own_layers_eV": {"r2SCAN": -0.352, "PBEsol": -0.389, "RPBE": -0.36}, "agreement": "The methods agree on the sign. They span 0.037, or 10% of their mean size.", "sites": [{"height_ang": -0.65, "segregation_energy_eV": {"r2SCAN": -0.352, "PBEsol": -0.389, "RPBE": -0.36}, "r2SCAN": {"neighbours_ang": "1 Nb at 2.084, 1 Nb at 2.120, 2 Nb at 2.182, 2 Nb at 2.234", "bader_charge_e": -1.88, "segregation_on_the_coarser_mesh_eV": -0.337}}, {"height_ang": -1.34, "segregation_energy_eV": {"r2SCAN": -0.095}, "r2SCAN": {"neighbours_ang": "1 Nb at 2.071, 1 Nb at 2.091, 1 Nb at 2.201, 1 Nb at 2.222, 2 Nb at 2.242, 1 Nb at 3.464", "bader_charge_e": -1.87, "segregation_on_the_coarser_mesh_eV": -0.08}}, {"height_ang": -2.7, "segregation_energy_eV": {"r2SCAN": 0.106}, "r2SCAN": {"neighbours_ang": "1 Nb at 2.070, 1 Nb at 2.081, 1 Nb at 2.218, 1 Nb at 2.223, 2 Nb at 2.233", "bader_charge_e": -1.88, "segregation_on_the_coarser_mesh_eV": 0.119}}, {"height_ang": -4.75, "segregation_energy_eV": {"r2SCAN": 0.044}, "r2SCAN": {"neighbours_ang": "2 Nb at 2.074, 2 Nb at 2.219, 2 Nb at 2.234", "bader_charge_e": -1.88, "segregation_on_the_coarser_mesh_eV": 0.049}}, {"height_ang": -7.44, "role": "the reference", "stands_at_eV": 0.0, "r2SCAN": {"neighbours_ang": "2 Nb at 2.075, 2 Nb at 2.218, 2 Nb at 2.230", "bader_charge_e": -1.88}}], "relaxation_volume_at_the_reference_from_the_cell's_pressure_r2SCAN_ang3": 8.6, "clean_fault_r2SCAN": {"energy_mJ_per_m2": 239, "expansion_along_the_normal_ang": 0.03, "volume_for_each_site_ang3": 18.06}, "perfect_crystal_r2SCAN": {"space_group": "Im-3m (229)", "unstrained_cell_to_which_the_indices_refer": {"a_ang": 3.304, "b_ang": 3.304, "c_ang": 3.304, "alpha": 90.0, "beta": 90.0, "gamma": 90.0}, "bulk_modulus_at_fixed_shape_and_sites_GPa": 174}, "structures_r2SCAN": {"about": "The atoms are those nearest the guest, in Å from it, with z along the fault's normal.", "cell_ang": [[0.0, -9.344, 0.0], [8.583, 4.672, 0.0], [0.0, 0.0, 35.13]], "at_a_height_of_-0.65_ang": ["C 0.000 0.000 0.000", "Nb -1.345 0.000 1.593", "Nb 1.292 0.000 -1.681", "Nb -1.690 0.000 -1.380", "Nb 1.702 0.000 1.365", "Nb 0.195 -2.225 -0.043", "Nb 0.195 2.225 -0.043", "Nb -2.660 -2.311 -0.002", "Nb -2.660 2.311 -0.002", "Nb -0.393 -2.356 2.767", "Nb -0.393 2.356 2.767", "Nb -0.829 -2.326 -2.767", "Nb -0.829 2.326 -2.767", "Nb 3.085 -2.335 -0.033", "Nb 3.085 2.335 -0.033", "Nb 0.593 0.000 4.078", "Nb 0.138 0.000 -4.193", "Nb 2.064 -2.377 -2.786", "Nb 2.064 2.377 -2.786", "Nb 4.049 0.000 -1.422", "Nb 2.463 -2.332 2.731", "Nb 2.463 2.332 2.731", "Nb -4.188 0.000 1.382", "Nb -2.337 0.000 4.153", "Nb -3.263 -2.335 2.760", "Nb -3.263 2.335 2.760", "Nb -2.729 0.000 -4.115", "Nb 1.069 4.672 -1.425", "Nb -1.211 -4.672 1.347", "Nb 1.594 4.672 1.304"], "at_the_reference": ["C 0.000 0.000 0.000", "Nb 1.204 0.000 -1.689", "Nb -1.208 0.000 1.689", "Nb 1.804 0.000 1.289", "Nb -1.814 0.000 -1.276", "Nb -0.001 2.230 0.003", "Nb -0.001 -2.230 0.003", "Nb -0.930 2.326 -2.708", "Nb -0.930 -2.326 -2.708", "Nb 2.869 -2.334 -0.018", "Nb 2.869 2.334 -0.018", "Nb -2.870 2.333 0.027", "Nb -2.870 -2.333 0.027", "Nb 0.908 -2.327 2.732", "Nb 0.908 2.327 2.732", "Nb 1.971 -2.395 -2.761", "Nb 1.971 2.395 -2.761", "Nb 0.023 0.000 -4.160", "Nb -0.073 0.000 4.165", "Nb -1.989 2.390 2.780", "Nb -1.989 -2.390 2.780", "Nb 3.950 0.000 -1.384", "Nb -3.960 0.000 1.396", "Nb 2.792 0.000 4.072", "Nb -2.829 0.000 -4.062", "Nb 0.966 4.672 -1.364", "Nb -0.979 -4.672 1.380", "Nb 2.953 0.000 -4.141", "Nb -2.992 0.000 4.145", "Nb -3.761 2.299 -2.693"]}, "run_times": ["r²SCAN relaxation of the perfect crystal, in the DFT code (1 atoms): 10 s on 8 vCPUs (AMD EPYC).", "a search of a boundary's structures on the learned potential PET-MAD (26 atoms): 52 s on 16 vCPUs (AMD EPYC).", "r²SCAN relaxation of a fault, with single points of it and of the perfect crystal, in the DFT code (26 atoms): 2,596 s on 16 vCPUs (Intel Xeon).", "a search of a guest's sites and forms on the learned potential PET-MAD (156 atoms): 47 s on 16 vCPUs (AMD EPYC).", "r²SCAN runs of the wide cell without a guest, in the DFT code, 2 runs (156 atoms): 467 to 1,792 s each on 16 vCPUs (AMD EPYC 9755, Intel Xeon).", "r²SCAN relaxation and single point of a guest at one site, in the DFT code, 5 runs (157 atoms): 66 to 90 s each on one H100.", "PBEsol search for the perfect crystal's volume, in the DFT code (1 atoms): 4 s on 8 vCPUs (AMD EPYC).", "PBEsol single points on r²SCAN's structures, in the DFT code, 2 runs (157 atoms): 30 to 31 s each on one H100.", "RPBE search for the perfect crystal's volume, in the DFT code (1 atoms): 4 s on 8 vCPUs (AMD EPYC).", "RPBE single points on r²SCAN's structures, in the DFT code, 2 runs (157 atoms): 37 to 45 s each on one H100."]}